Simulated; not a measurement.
{"material": "amorphous Ge₁₉Sb₅Te₆₆.₉Se₉.₁", "family": "chalcogenide glasses", "design": {"Ge": 19, "As": 0, "Sb": 5, "Si": 0, "Ga": 0, "chalcogens": {"Te": 88, "Se": 12}}, "nominal_atomic_percent": {"Ge": 19, "Sb": 5, "Te": 66.88, "Se": 9.12}, "method": "One small cell of this glass, which a learned potential quenched from the melt. r²SCAN-D3 in the DFT code relaxed the atoms without spin, in a cell whose volume the potential had set, and HSE06 was run on the result. A gap lies between a cell's highest filled and lowest empty levels at Γ. The gap without tail states leaves about four orbitals per hundred atoms out of each band. The formation energy is from the elements' crystals, with no correction. The quench is many orders of magnitude faster than any real melt's, and the glass has no hydrogen or pores, so a deposited film may be denser or lighter. This composition may crystallise or unmix when it is really melted. In tests r²SCAN-D3 lowered the potential's resting cells by 20 to 75 meV/atom, so the potential's structures are approximate.", "check_against_measurements": "None of these values has been checked against measurements.", "atoms_in_the_cell": {"Ge": 15, "Sb": 4, "Se": 7, "Te": 53}, "shows_crystalline_order": false, "formation_energy_ev_per_atom": 0.03, "r2scan_gap_ev": 0.696, "r2scan_gap_without_tail_states_ev": 1.025, "hse06_gap_ev": 0.978, "hse06_gap_without_tail_states_ev": 1.376, "relaxation": {"converged": true, "steps": 47, "energy_change_ev": -3.586, "largest_force_left_ev_per_angstrom": 0.058}, "structure_from_the_learned_potential": {"cubic_cell_side_angstrom": 14.042, "positions_angstrom": {"Ge": [[3.474, 6.853, 3.153], [2.954, 13.152, 11.338], [6.394, 12.048, 11.211], [5.374, 3.601, 1.259], [9.092, 0.795, 1.365], [7.965, 6.559, 3.852], [0.956, 5.196, 5.216], [13.278, 2.969, 7.068], [5.288, 8.721, 2.761], [3.383, 3.715, 12.404], [4.551, 0.573, 12.576], [6.853, 0.823, 5.007], [4.611, 13.58, 8.016], [9.839, 9.473, 2.832], [6.708, 11.12, 5.062]], "Sb": [[10.895, 7.855, 8.825], [12.851, 13.914, 1.419], [12.619, 9.917, 14.028], [13.561, 12.667, 10.066]], "Se": [[7.009, 7.188, 1.781], [8.021, 12.969, 5.851], [9.981, 7.702, 4.419], [12.787, 5.982, 5.688], [2.266, 7.189, 5.196], [1.582, 3.679, 6.915], [6.297, 13.203, 13.326]], "Te": [[11.043, 1.379, 2.997], [6.231, 8.428, 12.731], [1.186, 0.042, 3.069], [0.033, 8.969, 2.287], [11.206, 11.171, 10.824], [5.049, 4.108, 8.435], [4.063, 11.268, 4.652], [1.755, 7.124, 1.131], [13.562, 1.867, 13.47], [7.542, 10.765, 2.576], [2.615, 7.049, 10.531], [9.814, 12.482, 0.391], [4.071, 10.815, 10.76], [11.595, 11.31, 3.524], [0.679, 10.784, 6.437], [10.163, 13.584, 11.888], [4.434, 4.433, 3.648], [11.338, 6.835, 11.448], [8.076, 10.065, 11.423], [6.922, 13.815, 9.336], [7.481, 9.237, 6.752], [12.094, 10.078, 5.952], [12.916, 2.448, 9.694], [6.153, 7.065, 5.687], [8.655, 4.044, 3.554], [2.366, 0.396, 9.159], [0.801, 12.511, 12.673], [4.41, 0.99, 5.848], [13.489, 0.472, 6.012], [0.539, 10.196, 9.138], [4.406, 5.681, 13.761], [0.823, 3.798, 3.018], [5.377, 2.631, 11.049], [12.415, 4.338, 13.833], [9.208, 4.008, 10.137], [12.409, 4.925, 2.488], [10.319, 8.382, 0.523], [11.502, 13.197, 7.375], [5.168, 6.592, 9.483], [7.898, 6.017, 11.798], [8.09, 2.901, 6.004], [9.407, 5.613, 7.894], [3.215, 1.908, 0.403], [9.087, 2.274, 13.233], [13.391, 6.752, 8.066], [13.701, 8.126, 12.09], [4.215, 11.011, 7.632], [2.847, 12.066, 1.977], [10.474, 1.407, 8.865], [1.429, 4.559, 10.872], [4.37, 9.848, 0.457], [8.375, 4.789, 0.282], [6.653, 0.697, 2.392]]}}, "structure_relaxed_by_dft": {"cubic_cell_side_angstrom": 14.042, "positions_angstrom": {"Ge": [[3.661, 6.83, 3.401], [3.072, 13.322, 11.184], [6.113, 11.505, 11.225], [5.005, 3.954, 0.806], [8.615, 0.363, 1.19], [8.287, 6.525, 4.152], [1.036, 4.981, 5.215], [12.601, 2.649, 6.265], [5.627, 8.556, 2.962], [3.523, 3.638, 11.858], [5.258, 0.538, 11.947], [6.737, 0.836, 4.889], [4.427, 13.298, 7.966], [10.217, 9.547, 2.826], [7.252, 11.211, 4.992]], "Sb": [[11.646, 8.058, 9.128], [12.547, 0.293, 1.064], [12.926, 10.664, 0.324], [13.457, 12.763, 9.967]], "Se": [[7.27, 6.823, 2.011], [8.213, 13.257, 5.773], [10.319, 7.72, 4.34], [13.029, 6.166, 5.549], [2.869, 6.412, 5.696], [1.064, 2.975, 6.393], [5.824, 12.62, 13.301]], "Te": [[10.492, 1.44, 2.6], [5.901, 8.049, 12.665], [0.584, 0.829, 2.998], [0.969, 10.317, 2.559], [11.388, 11.221, 11.233], [4.329, 4.444, 8.056], [4.661, 11.176, 4.655], [1.349, 7.23, 2.058], [13.286, 2.331, 13.258], [7.839, 10.638, 2.483], [2.179, 6.842, 10.644], [9.474, 12.153, 0.207], [3.685, 10.719, 10.585], [11.381, 11.649, 3.848], [1.093, 10.55, 6.385], [9.985, 13.572, 11.774], [4.406, 4.228, 3.312], [12.581, 7.188, 11.658], [7.899, 9.69, 11.507], [6.636, 13.461, 9.485], [8.104, 9.639, 6.899], [12.346, 10.143, 5.968], [12.549, 2.408, 9.01], [6.762, 7.366, 6.197], [9.448, 4.284, 4.856], [2.195, 0.268, 8.918], [0.855, 13.033, 12.53], [4.362, 0.909, 5.97], [12.921, 13.978, 5.795], [0.437, 10.204, 9.095], [3.753, 5.745, 13.414], [1.042, 4.422, 2.565], [5.424, 2.973, 10.16], [11.754, 4.432, 0.074], [10.31, 4.073, 10.971], [12.298, 4.359, 2.809], [11.136, 8.519, 0.629], [11.252, 12.676, 7.649], [4.567, 6.941, 9.071], [8.311, 5.728, 12.178], [7.33, 3.08, 6.075], [9.505, 6.053, 9.221], [3.611, 1.884, 13.895], [8.099, 1.803, 13.093], [13.682, 6.443, 8.045], [0.326, 9.191, 12.397], [4.208, 10.704, 7.41], [2.185, 12.828, 2.096], [10.19, 1.036, 8.821], [1.385, 4.249, 10.472], [4.526, 9.377, 0.622], [7.766, 4.177, 0.593], [6.259, 0.54, 2.361]]}}, "run_times": ["a learned potential's quench at 0.5 K/ps in LAMMPS, 4 melts to a run, 4 runs (399 to 401 atoms): 7,487 to 7,600 s each on 4 vCPUs (AMD EPYC).", "a learned potential's quench of 6 small cells in LAMMPS (79 atoms): 313 s on 4 vCPUs (AMD EPYC).", "r²SCAN-D3 relaxation, 6 runs (79 to 80 atoms): 140 to 1,309 s each on 16 vCPUs (AMD EPYC, Intel Xeon).", "r²SCAN-D3 single point, 6 runs (79 to 80 atoms): 14 to 25 s each on 16 vCPUs (AMD EPYC, Intel Xeon).", "HSE06 single point, 6 runs (79 to 80 atoms): 35 to 90 s each on 16 vCPUs (AMD EPYC, Intel Xeon)."]}